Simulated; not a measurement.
{"series": "Adsorption of SiMe3(NMe2) on α-Al₂O₃(0001), beyond DFT", "what_changes": "how the surface is ended", "about": "These values are gathered from the members' own records, and the series may have further members that aren't given here. A pair of members is compared in the methods that have both. The methods disagree on it if two put it in opposite orders, each by more than any stated margin, and it's otherwise too close to tell if one is within that margin. Signs are counted likewise. A percentage is null where the mean size is within the margin. Agreement between methods doesn't show that they're right.", "quantities": [{"quantity": "adsorption energy, in eV", "methods_and_checks": ["Plane-wave PAW DFT, with one adsorbate in a periodic slab's cell. A learned potential proposed the poses, r²SCAN+rVV10 relaxed the best, and the other functionals took its lowest structure, which they relaxed again on metals and left as it was elsewhere, so another form may be lower in them. Each value is for the lowest structure found in which the adsorbate stays whole, counted from the clean slab and the free adsorbate, and is negative for binding. A member that reacted in every start, or in effect in its lowest structure, is missing. Reactions weren't searched for and no barrier was calculated, so a member with no remark on a lower product may be only metastable too. Members can also differ in their cell, as each one's coverage shows, and unlike surfaces in their slab's thickness and in how fully they're ended. The methods beyond DFT are single points on r²SCAN+rVV10's structures. The RPA takes the whole slab and PBEsol's orbitals, and rSE adds renormalised single excitations. A CCSD(T)-corrected value is RPA+rSE's on the slab, or failing that r²SCAN+rVV10's, plus CCSD(T)'s difference from it on a capped cluster."], "members": [{"member": "bare α-Al₂O₃(0001)", "note": "0.7 per nm²; N bonded to the surface's Al at 1.99 Å; in r²SCAN+rVV10 its class is unchecked against measurements; in RPA+rSE its class is unchecked against measurements", "RPA+rSE": -2.3, "RPA": -2.08, "r²SCAN+rVV10": -2.36, "rev-vdW-DF2": -2.15, "RPBE-D3": -2.26, "HSE06-D3": -2.55, "ωB97M-V": -2.45}, {"member": "fluorinated α-Al₂O₃(0001), with 15.3 bridging F per nm²", "note": "0.7 per nm²; no bond to the surface; in r²SCAN+rVV10 its class is unchecked against measurements; in RPA+rSE its class is unchecked against measurements", "RPA+rSE": -0.41, "RPA": -0.3, "r²SCAN+rVV10": -0.49, "rev-vdW-DF2": -0.42, "RPBE-D3": -0.49, "HSE06-D3": -0.58, "ωB97M-V": -0.54}, {"member": "hydroxylated α-Al₂O₃(0001), with 15.3 bridging OH per nm²", "note": "0.7 per nm²; hydrogen-bonded; in r²SCAN+rVV10 its class is unchecked against measurements; in RPA+rSE its class is unchecked against measurements", "RPA+rSE": -0.73, "RPA": -0.52, "r²SCAN+rVV10": -0.82, "rev-vdW-DF2": -0.74, "RPBE-D3": -0.88, "HSE06-D3": -0.9, "ωB97M-V": -0.86}], "agreement": {"margin": 0.05, "all methods": {"on_each_member's_sign": {"agree": 3, "disagree": 0}, "on_each_pair's_order": {"agree": 3, "disagree": 0}}, "RPA against RPA+rSE": {"on_each_member's_sign": {"agree": 3, "disagree": 0}, "on_each_pair's_order": {"agree": 3, "disagree": 0}, "mean_difference": 0.18, "mean_absolute_difference_as_percent_of_the_mean_size": 15.7, "mean_absolute_difference_in_changes_between_members_as_percent_of_their_mean_size": 5.8}, "r²SCAN+rVV10 against RPA+rSE": {"on_each_member's_sign": {"agree": 3, "disagree": 0}, "on_each_pair's_order": {"agree": 3, "disagree": 0}, "mean_difference": -0.0767, "mean_absolute_difference_as_percent_of_the_mean_size": 6.7, "mean_absolute_difference_in_changes_between_members_as_percent_of_their_mean_size": 1.6}, "rev-vdW-DF2 against RPA+rSE": {"on_each_member's_sign": {"agree": 3, "disagree": 0}, "on_each_pair's_order": {"agree": 3, "disagree": 0}, "mean_difference": 0.0433, "mean_absolute_difference_as_percent_of_the_mean_size": 4.9, "mean_absolute_difference_in_changes_between_members_as_percent_of_their_mean_size": 8.5}, "RPBE-D3 against RPA+rSE": {"on_each_member's_sign": {"agree": 3, "disagree": 0}, "on_each_pair's_order": {"agree": 3, "disagree": 0}, "mean_difference": -0.0633, "mean_absolute_difference_as_percent_of_the_mean_size": 7.8, "mean_absolute_difference_in_changes_between_members_as_percent_of_their_mean_size": 10.1}, "HSE06-D3 against RPA+rSE": {"on_each_member's_sign": {"agree": 3, "disagree": 0}, "on_each_pair's_order": {"agree": 3, "disagree": 0}, "mean_difference": -0.197, "mean_absolute_difference_as_percent_of_the_mean_size": 17.2, "mean_absolute_difference_in_changes_between_members_as_percent_of_their_mean_size": 4.2}, "ωB97M-V against RPA+rSE": {"on_each_member's_sign": {"agree": 3, "disagree": 0}, "on_each_pair's_order": {"agree": 3, "disagree": 0}, "mean_difference": -0.137, "mean_absolute_difference_as_percent_of_the_mean_size": 11.9, "mean_absolute_difference_in_changes_between_members_as_percent_of_their_mean_size": 1.1}}}]}